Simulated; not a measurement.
{"formula": "AgS", "space_group": "Cmcm", "property": "Bader charges", "method": {"name": "r²SCAN, with Bader's analysis of the density", "program": "our DFT code", "known_error": "In our tests on over 100 crystals, our DFT code's and VASP's mean charges of an element differed by 0.01 e in the median, and by about 0.3 e at most, in perchlorates, where our DFT code's match a calculation with all the electrons."}, "notes": ["Sites are numbered by element in the order of the structure's list, and are given only where an element's atoms differ by 0.05 e or more.", "A Bader charge is not an oxidation state: in a salt it's usually smaller, and in an alloy it also counts how the atoms share the space.", "Our own script averages the atoms' charges, and gives any maximum of the density on a bond between two like atoms of a non-metal or metalloid to those atoms.", "Electrons between the atoms, as in an electride, count as an atom's unless the density has a maximum there."], "values": {"mean_charges_e": {"Ag": 0.44, "S": -0.44}, "charges_of_unlike_sites_e": {"Ag1": 0.41, "Ag2": 0.46, "S1": -0.68, "S2": -0.32}, "mean_basin_volumes_Å3": {"Ag": 21.1, "S": 22.8}}, "structure": {"cell": {"a": 4.138, "b": 7.286, "c": 17.483}, "sites": [["Ag", "4c", 0, 0.0917, 0.25], ["Ag", "8f", 0, 0.1579, 0.606], ["S", "4c", 0, 0.7609, 0.25], ["S", "8f", 0, 0.4935, 0.5589]], "relaxed_in": "r²SCAN", "starting_structure": "a guess, made by putting other elements into another crystal's structure, and relaxing or resizing it with learned potentials"}, "ground_state": {"method": "r²SCAN", "program": "our DFT code", "energy_above_hull_meV_per_atom": 37, "magnetic_order": "none"}, "run_times": {"this_property": ["Our DFT code, r²SCAN single point with Bader charges (12 atoms, 432 k-points): 13 s on 16 vCPUs (Intel Xeon)."]}}